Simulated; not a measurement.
{"formula": "Ag5Sn2Te7", "space_group": "C2", "property": "Bader charges", "method": {"name": "r²SCAN+rVV10, with Bader's analysis of the density", "program": "our DFT code", "known_error": "In our tests on over 100 crystals, our DFT code's and VASP's mean charges of an element differed by 0.01 e in the median, and by about 0.3 e at most, in perchlorates, where our DFT code's match a calculation with all the electrons."}, "notes": ["Sites are numbered by element in the order of the structure's list, and are given only where an element's atoms differ by 0.05 e or more.", "A Bader charge is not an oxidation state: in a salt it's usually smaller, and in an alloy it also counts how the atoms share the space.", "Our own script averages the atoms' charges, and gives any maximum of the density on a bond between two like atoms of a non-metal or metalloid to those atoms.", "Electrons between the atoms, as in an electride, count as an atom's unless the density has a maximum there.", "The values leave out spin–orbit coupling."], "values": {"mean_charges_e": {"Ag": 0.13, "Sn": 0.79, "Te": -0.32}, "charges_of_unlike_sites_e": {"Te1": -0.36, "Te2": -0.3, "Te3": -0.31, "Te4": -0.31}, "mean_basin_volumes_Å3": {"Ag": 25.1, "Sn": 26.7, "Te": 39.3}}, "structure": {"cell": {"a": 14.2, "b": 6.446, "c": 10.03, "beta": 98.82}, "sites": [["Ag", "2a", 0, 0, 0], ["Ag", "4c", 0.1424, 0.0213, 0.4331], ["Ag", "4c", 0.2098, 0.513, 0.1415], ["Sn", "4c", 0.074, 0.498, 0.7203], ["Te", "2b", 0, 0.7613, 0.5], ["Te", "4c", 0.0724, 0.2554, 0.2124], ["Te", "4c", 0.1459, 0.7662, 0.9269], ["Te", "4c", 0.2204, 0.2649, 0.6444]], "relaxed_in": "r²SCAN+rVV10", "starting_structure": "a guess, made by putting other elements into another crystal's structure, and relaxing or resizing it with learned potentials"}, "ground_state": {"method": "r²SCAN+rVV10", "program": "our DFT code", "energy_above_hull_meV_per_atom": 38, "magnetic_order": "none"}, "run_times": {"this_property": ["Our DFT code, r²SCAN+rVV10 single point with Bader charges (14 atoms, 200 k-points): 46 s on 16 vCPUs (AMD EPYC)."]}}